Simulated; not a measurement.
{"material": "Amm2 BaTiO₃(100) on Fm-3m LiCl(100)", "family": "junctions of semiconductors and insulators", "design": {"substrate": "LiCl", "film": "BaTiO3 Amm2", "fit": 1}, "method": "One abrupt interface between two stoichiometric slabs in vacuum, at 0 K, with the film strained to the substrate. Indices are on the axes of each space group's standard setting. Each crystal was relaxed beforehand in r²SCAN+rVV10 in VASP. The learned potential PET-MAD ranked its faces and endings, and with D3 chose the arrangement, and but for magnetic metals and some other magnets set the film's thinning and inner displacements and each slab's far face, which DFT holds as they are. r²SCAN+rVV10 in our DFT code (PAW, 480 eV, dipole correction) relaxed up to 6 Å on each side of the interface, and the same atoms of each slab alone, for up to three pairs of endings. The values are those of the pair with the highest work of separation less the cost of its two cuts, which is the potential's less what the bare slabs gain in DFT. Band edges are those of the unstrained bulk crystals in HSE06, plus any spin–orbit shift from r²SCAN in VASP, lined up by the atoms' potentials in each slab's middle, and followed to the interface along any field there.", "check_against_measurements": {"summary": "The valence offsets were compared with published measurements on 103 pairs, whatever face was measured, and the conduction offsets on 40, many of them derived from measured gaps. They were 0.91 and 0.93 eV off (root mean square). Half of the valence offsets were within 0.38 eV, but 19 missed by over 1 eV, and the worst by 3.9 eV. Sorted afterwards, those with a face that is said to be made neutral by a partly filled plane, or with a warning of a field, did no better than predicting no change, and those with a gap of over 6 eV were about 1.2 eV off. The work and the dipole are unchecked. About a fifth of the library was added after this comparison: most of its magnets, ordered alloys and semimetals, every crystal of over 24 atoms, and those with Pr, Nd or a noble gas.", "properties": {"valence offset": {"bar": "missed, with a mean error in a change of 0.92 eV, against a bar of 0.35 and 1.76 for predicting no change", "least_change_taken_as_resolved": "0.95 eV"}, "conduction offset": {"bar": "missed, with a mean error in a change of 0.70 eV, against a bar of 0.35 and 1.42 for predicting no change", "least_change_taken_as_resolved": "0.95 eV"}}}, "known_limit": "Our DFT code often warns that a k-mesh, which is shifted off Γ, lacks the crystal's symmetry. For 107 bulk crystals with that warning, the HSE06 gaps were within 0.1 eV of VASP's. Its effect on the slabs is untested.", "warnings": ["Nothing tests how far the two crystals would react in time, or whether this interface could be grown. Other faces, endings or oxygen contents can give very different values."], "caution": "Some of these results are doubtful; see the notes after them.", "substrate": {"formula": "LiCl", "space_group": "Fm-3m", "lattice_lengths_A": [5.083, 5.083, 5.083], "face": "(100)", "cells_in_the_ending": 1, "outer_planes_before_relaxing": "LiCl, LiCl at 2.5 Å", "on_the_relaxed_bare_face": "each element's outermost atom lies at a depth of 0.0 Å for Cl and 0.2 Å for Li", "hse06_gap_eV": 7.89, "r2scan_rvv10_gap_without_spin_orbit_coupling_eV": 7.33, "spin_orbit_coupling_included": false, "bare_ionisation_energy_eV": 7.85, "bare_electron_affinity_eV": -0.04}, "film": {"formula": "BaTiO3", "space_group": "Amm2", "lattice_lengths_A": [3.972, 5.668, 5.683], "face": "(100)", "cells_in_the_ending": 1, "outer_planes_before_relaxing": "TiO₂, BaO at 2.0 Å", "on_the_relaxed_bare_face": "each element's outermost atom lies at a depth of 0.0 Å for O, 0.1 Å for Ti and 1.9 Å for Ba", "note": "The lattice lengths are the unstrained crystal's, and the bare levels the strained film's.", "hse06_gap_eV": 3.52, "r2scan_rvv10_gap_without_spin_orbit_coupling_eV": 2.44, "spin_orbit_coupling_included": true, "bare_ionisation_energy_eV": 7.5, "bare_electron_affinity_eV": 3.99}, "fit": "4 cells of BaTiO₃(100) on 5 of LiCl(100), with [01-1] along [01-3], in 64.6 Å² and 180 atoms; the film is strained by +0.2% and +0.0% in the plane and +0.1% along its normal", "values": {"valence_offset_eV": -0.36, "conduction_offset_eV": -4.74, "work_of_separation_J_per_m2": 0.64, "shortest_distance_across_A": 1.99, "interface_dipole_eV": -0.71, "alignment": "staggered (type II), with the lower conduction edge in BaTiO₃ and the higher valence edge in LiCl"}, "standard_errors": {}, "definitions": {"valence_offset_eV": "The film's valence edge less the substrate's.", "conduction_offset_eV": "The film's conduction edge less the substrate's.", "work_of_separation_J_per_m2": "The energy to part the interface into two relaxed slabs, with the film still strained.", "shortest_distance_across_A": "The shortest distance between an atom of the substrate and one of the film.", "interface_dipole_eV": "How far joining raises the film's levels against the substrate's, from where a common vacuum level puts them."}, "search": ["the learned potential PET-MAD, with D3's dispersion, relaxed 30 placings of 2 pairs of endings, and has a work of separation of 0.69 J/m² for this one", "LiCl ends, before relaxing and in one cell of its face, in LiCl, LiCl at 2.5 Å", "BaTiO₃ ends, before relaxing and in one cell of its face, in TiO₂, BaO at 2.0 Å"], "other_endings": ["in the same DFT with BaTiO₃ ending in BaO, TiO₂ at 2.0 Å, which ranks 0.23 J/m² behind: valence offset +2.78 eV, conduction offset −1.60 eV, dipole −1.15 eV and work of separation 0.40 J/m², with a bare ionisation energy of 3.92 eV for BaTiO₃ and O–Li nearest across (its joined cell's furthest atom, of Li, moved 1.23 Å; less sure, for a rearranged joined cell)"], "bonding": "shortest distance across 1.99 Å (O–Li, the film's atom first); contacts within 1.17 times their covalent radii and 0.7 Å of both atoms' shortest: O–Li 7.7 per nm² at 1.99–2.27 Å, Ti–Cl 6.2 per nm² at 2.47–2.52 Å", "structure": {"cell_A": [[3.594, 7.188, 0.0], [-7.188, 3.594, 0.0], [0.0, 0.0, 51.84]], "symbols": "Li Cl Li Cl Li Cl Li Cl Li Cl Li Cl Li Cl Li Cl Li Cl Li Cl Li Cl Li Cl Li Cl Li Cl Li Cl Li Cl Li Cl Li Cl Li Cl Li Cl Li Cl Li Cl Li Cl Li Cl Li Cl Li Cl Li Cl Li Cl Li Cl Li Cl Li Cl Li Cl Li Cl Li Cl Li Cl Li Cl Li Cl Li Cl Li Cl Li Cl Ba O Ti O O Ba O Ti O O Ba O Ti O O Ba O Ti O O Ba O Ti O O Ba O Ti O O Ba O Ti O O Ba O Ti O O Ba O Ti O O Ba O Ti O O Ba O Ti O O Ba O Ti O O Ba O Ti O O Ba O Ti O O Ba O Ti O O Ba O Ti O O Ba O Ti O O Ba O Ti O O Ba O Ti O O Ba O Ti O O", "substrate_atoms": 80, "positions_from_the_learned_potential_A": [[-1.79, 5.39, 6.81], [-3.59, 3.59, 6.63], [-3.58, 3.6, 9.18], [-1.8, 5.39, 9.24], [-1.8, 5.39, 11.76], [-3.59, 3.59, 11.76], [-3.59, 3.59, 14.3], [-1.8, 5.39, 14.3], [-1.8, 5.39, 16.84], [-3.59, 3.59, 16.84], [-3.59, 3.59, 19.38], [-1.8, 5.39, 19.38], [-1.83, 5.39, 21.81], [-3.65, 3.59, 21.94], [-3.66, 2.8, 25.25], [-2.73, 4.96, 25.01], [-1.79, 8.99, 6.81], [-3.59, 7.19, 6.63], [-3.58, 7.19, 9.18], [-1.8, 8.98, 9.24], [-1.8, 8.98, 11.76], [-3.59, 7.19, 11.76], [-3.59, 7.19, 14.3], [-1.8, 8.98, 14.3], [-1.8, 8.98, 16.84], [-3.59, 7.19, 16.84], [-3.59, 7.19, 19.38], [-1.8, 8.98, 19.38], [-1.8, 8.96, 21.81], [-3.6, 7.19, 21.96], [-3.83, 7.13, 26.12], [-1.34, 8.06, 25.0], [-5.39, 5.39, 6.81], [-3.59, 10.78, 6.63], [-7.18, 3.6, 9.18], [-5.39, 5.39, 9.24], [-5.39, 5.39, 11.76], [0.0, 0.0, 11.76], [0.0, 0.0, 14.3], [-5.39, 5.39, 14.3], [-5.39, 5.39, 16.84], [0.0, 0.0, 16.84], [0.0, 0.0, 19.38], [-5.39, 5.39, 19.38], [-5.4, 5.43, 21.81], [-7.13, 3.6, 21.93], [0.11, 0.74, 25.28], [1.33, 2.72, 25.01], [1.8, 5.39, 6.81], [0.0, 3.59, 6.63], [0.01, 3.6, 9.18], [1.8, 5.39, 9.24], [1.8, 5.39, 11.76], [-0.0, 3.59, 11.76], [-0.0, 3.59, 14.3], [1.8, 5.39, 14.3], [1.8, 5.39, 16.84], [-0.0, 3.59, 16.84], [-0.0, 3.59, 19.38], [1.8, 5.39, 19.38], [1.83, 5.4, 21.81], [-0.01, 3.65, 21.93], [-0.79, 3.71, 25.27], [2.74, 5.83, 24.99], [-1.79, 1.8, 6.81], [0.0, 7.19, 6.63], [0.01, 7.19, 9.18], [-1.8, 1.79, 9.24], [-1.8, 1.8, 11.76], [-0.0, 7.19, 11.76], [-0.0, 7.19, 14.3], [-1.8, 1.8, 14.3], [-1.8, 1.8, 16.84], [-0.0, 7.19, 16.84], [-0.0, 7.19, 19.38], [-1.8, 1.8, 19.38], [-1.8, 1.8, 21.92], [0.01, 7.14, 21.93], [0.78, 7.11, 25.27], [-1.78, 1.8, 24.38], [-0.14, 5.35, 45.16], [2.64, 6.27, 45.21], [2.51, 6.24, 43.31], [1.73, 4.49, 43.3], [0.84, 7.15, 43.3], [-0.13, 5.35, 41.27], [2.64, 6.27, 41.27], [2.5, 6.23, 39.31], [1.75, 4.5, 39.31], [0.86, 7.14, 39.31], [-0.13, 5.35, 37.32], [2.64, 6.27, 37.32], [2.5, 6.23, 35.33], [1.75, 4.5, 35.33], [0.86, 7.14, 35.33], [-0.13, 5.35, 33.34], [2.64, 6.27, 33.34], [2.47, 6.24, 31.38], [1.74, 4.53, 31.36], [0.88, 7.16, 31.37], [-0.13, 5.35, 29.32], [2.61, 6.33, 29.38], [2.48, 6.15, 27.46], [1.84, 4.46, 27.51], [0.9, 7.1, 27.27], [-1.93, 1.76, 45.16], [0.84, 2.68, 45.21], [0.72, 2.64, 43.31], [-0.07, 0.9, 43.3], [-0.95, 3.56, 43.3], [-1.93, 1.76, 41.27], [0.84, 2.68, 41.27], [0.7, 2.64, 39.31], [-0.04, 0.9, 39.31], [-0.94, 3.55, 39.31], [-1.93, 1.76, 37.32], [0.84, 2.68, 37.32], [0.7, 2.64, 35.33], [-0.04, 0.9, 35.33], [-0.94, 3.55, 35.33], [-1.93, 1.76, 33.34], [0.84, 2.68, 33.34], [0.67, 2.62, 31.38], [-0.05, 0.92, 31.37], [-0.93, 3.55, 31.37], [-1.93, 1.75, 29.25], [0.8, 2.65, 29.37], [0.72, 2.62, 27.46], [0.03, 0.92, 27.28], [-0.83, 3.58, 27.27], [-3.73, 7.15, 45.16], [-0.95, 8.07, 45.21], [-1.08, 8.04, 43.31], [-1.86, 6.29, 43.3], [-2.75, 8.95, 43.3], [-3.73, 7.15, 41.27], [-0.96, 8.07, 41.27], [-1.1, 8.03, 39.31], [-1.84, 6.29, 39.31], [-2.73, 8.94, 39.31], [-3.73, 7.15, 37.32], [-0.96, 8.07, 37.32], [-1.1, 8.03, 35.33], [-1.84, 6.29, 35.33], [-2.73, 8.94, 35.33], [-3.73, 7.15, 33.34], [-0.96, 8.07, 33.34], [-1.09, 8.03, 31.37], [-1.82, 6.32, 31.35], [-2.71, 8.96, 31.35], [-3.73, 7.15, 29.45], [-0.89, 8.11, 29.38], [-1.19, 8.02, 27.46], [-1.87, 6.36, 27.52], [-2.75, 8.92, 27.52], [-5.53, 3.56, 45.16], [-2.75, 4.47, 45.21], [-2.88, 4.44, 43.31], [-3.66, 2.7, 43.3], [-4.55, 5.35, 43.3], [-5.52, 3.56, 41.27], [-2.75, 4.48, 41.27], [-2.89, 4.44, 39.31], [-3.64, 2.7, 39.31], [-4.53, 5.34, 39.31], [-5.52, 3.56, 37.32], [-2.75, 4.48, 37.32], [-2.89, 4.44, 35.33], [-3.64, 2.7, 35.33], [-4.53, 5.34, 35.33], [-5.52, 3.56, 33.34], [-2.75, 4.48, 33.34], [-2.9, 4.4, 31.38], [-3.63, 2.71, 31.37], [-4.51, 5.34, 31.36], [-5.53, 3.56, 29.32], [-2.72, 4.43, 29.37], [-2.93, 4.49, 27.46], [-3.63, 2.8, 27.26], [-4.46, 5.44, 27.5]], "relaxed_positions_A": [[-1.79, 5.39, 6.81], [-3.59, 3.59, 6.63], [-3.58, 3.6, 9.18], [-1.8, 5.39, 9.24], [-1.8, 5.39, 11.76], [-3.59, 3.59, 11.76], [-3.59, 3.59, 14.3], [-1.8, 5.39, 14.3], [-1.8, 5.39, 16.84], [-3.59, 3.59, 16.84], [-3.59, 3.59, 19.38], [-1.8, 5.39, 19.38], [-1.83, 5.39, 21.81], [-3.65, 3.58, 21.94], [-3.67, 2.78, 25.28], [-2.74, 4.95, 25.03], [-1.79, 8.99, 6.81], [-3.59, 7.19, 6.63], [-3.58, 7.19, 9.18], [-1.8, 8.98, 9.24], [-1.8, 8.98, 11.76], [-3.59, 7.19, 11.76], [-3.59, 7.19, 14.3], [-1.8, 8.98, 14.3], [-1.8, 8.98, 16.84], [-3.59, 7.19, 16.84], [-3.59, 7.19, 19.38], [-1.8, 8.98, 19.38], [-1.8, 8.95, 21.81], [-3.59, 7.19, 21.97], [-3.81, 7.13, 26.13], [-1.33, 8.04, 25.01], [-5.39, 5.39, 6.81], [-3.59, 10.78, 6.63], [-7.18, 3.6, 9.18], [-5.39, 5.39, 9.24], [-5.39, 5.39, 11.76], [0.0, 0.0, 11.76], [0.0, 0.0, 14.3], [-5.39, 5.39, 14.3], [-5.39, 5.39, 16.84], [0.0, 0.0, 16.84], [0.0, 0.0, 19.38], [-5.39, 5.39, 19.38], [-5.39, 5.42, 21.81], [-7.13, 3.6, 21.93], [0.1, 0.76, 25.31], [1.33, 2.74, 25.02], [1.8, 5.39, 6.81], [0.0, 3.59, 6.63], [0.01, 3.6, 9.18], [1.8, 5.39, 9.24], [1.8, 5.39, 11.76], [0.0, 3.59, 11.76], [0.0, 3.59, 14.3], [1.8, 5.39, 14.3], [1.8, 5.39, 16.84], [0.0, 3.59, 16.84], [0.0, 3.59, 19.38], [1.8, 5.39, 19.38], [1.83, 5.39, 21.81], [-0.01, 3.65, 21.94], [-0.8, 3.71, 25.29], [2.75, 5.84, 25.01], [-1.79, 1.8, 6.81], [0.0, 7.19, 6.63], [0.01, 7.19, 9.18], [-1.8, 1.79, 9.24], [-1.8, 1.8, 11.76], [0.0, 7.19, 11.76], [0.0, 7.19, 14.3], [-1.8, 1.8, 14.3], [-1.8, 1.8, 16.84], [0.0, 7.19, 16.84], [0.0, 7.19, 19.38], [-1.8, 1.8, 19.38], [-1.8, 1.8, 21.92], [0.01, 7.14, 21.94], [0.79, 7.12, 25.29], [-1.78, 1.8, 24.39], [-0.14, 5.35, 45.17], [2.64, 6.27, 45.22], [2.52, 6.24, 43.33], [1.73, 4.49, 43.31], [0.85, 7.15, 43.31], [-0.13, 5.35, 41.28], [2.64, 6.27, 41.28], [2.5, 6.23, 39.32], [1.76, 4.5, 39.32], [0.86, 7.14, 39.32], [-0.13, 5.35, 37.33], [2.64, 6.27, 37.33], [2.5, 6.23, 35.34], [1.76, 4.5, 35.34], [0.86, 7.14, 35.34], [-0.13, 5.35, 33.35], [2.64, 6.27, 33.35], [2.48, 6.25, 31.38], [1.74, 4.52, 31.37], [0.87, 7.16, 31.38], [-0.13, 5.35, 29.33], [2.62, 6.32, 29.39], [2.48, 6.14, 27.47], [1.84, 4.46, 27.52], [0.9, 7.09, 27.28], [-1.93, 1.76, 45.17], [0.85, 2.68, 45.22], [0.72, 2.64, 43.33], [-0.06, 0.9, 43.31], [-0.95, 3.55, 43.31], [-1.93, 1.76, 41.28], [0.84, 2.68, 41.28], [0.7, 2.64, 39.32], [-0.04, 0.9, 39.32], [-0.93, 3.55, 39.32], [-1.93, 1.76, 37.33], [0.84, 2.68, 37.33], [0.7, 2.64, 35.34], [-0.04, 0.9, 35.34], [-0.93, 3.55, 35.34], [-1.93, 1.76, 33.35], [0.84, 2.68, 33.35], [0.67, 2.62, 31.39], [-0.06, 0.92, 31.38], [-0.93, 3.55, 31.38], [-1.93, 1.76, 29.24], [0.8, 2.65, 29.39], [0.73, 2.62, 27.47], [0.03, 0.92, 27.29], [-0.83, 3.58, 27.28], [-3.73, 7.15, 45.17], [-0.95, 8.07, 45.22], [-1.08, 8.03, 43.33], [-1.86, 6.29, 43.31], [-2.75, 8.95, 43.31], [-3.72, 7.15, 41.28], [-0.95, 8.07, 41.28], [-1.1, 8.03, 39.32], [-1.84, 6.29, 39.32], [-2.73, 8.94, 39.32], [-3.72, 7.15, 37.33], [-0.96, 8.07, 37.33], [-1.1, 8.03, 35.34], [-1.84, 6.29, 35.34], [-2.73, 8.94, 35.34], [-3.72, 7.15, 33.35], [-0.96, 8.07, 33.35], [-1.09, 8.03, 31.38], [-1.83, 6.31, 31.36], [-2.71, 8.95, 31.36], [-3.72, 7.15, 29.46], [-0.89, 8.11, 29.39], [-1.19, 8.01, 27.47], [-1.88, 6.35, 27.54], [-2.76, 8.91, 27.54], [-5.53, 3.56, 45.17], [-2.75, 4.47, 45.22], [-2.88, 4.44, 43.33], [-3.66, 2.7, 43.31], [-4.54, 5.35, 43.31], [-5.52, 3.56, 41.28], [-2.75, 4.48, 41.28], [-2.89, 4.44, 39.32], [-3.64, 2.7, 39.32], [-4.53, 5.34, 39.32], [-5.52, 3.56, 37.33], [-2.75, 4.48, 37.33], [-2.89, 4.44, 35.34], [-3.64, 2.7, 35.34], [-4.53, 5.34, 35.34], [-5.52, 3.56, 33.35], [-2.75, 4.48, 33.35], [-2.89, 4.4, 31.38], [-3.63, 2.71, 31.38], [-4.52, 5.34, 31.37], [-5.52, 3.56, 29.33], [-2.72, 4.43, 29.38], [-2.93, 4.49, 27.47], [-3.64, 2.8, 27.28], [-4.46, 5.44, 27.52]], "largest_force_eV_per_A": 0.063}, "notes_on_the_results": {"warnings": ["The joined cell has rearranged, moving an atom of Li in LiCl by 1.7 Å, and another search could end elsewhere."]}, "run_times": ["structure search with the learned potential PET-MAD and D3 (180 atoms): 217 s on 16 vCPUs (Intel Xeon).", "r²SCAN+rVV10 potentials and edges of a bulk crystal in our DFT code, 2 runs (2 to 5 atoms): 7 to 17 s each on 16 vCPUs (AMD EPYC, Intel Xeon).", "HSE06 band edges of a bulk crystal in our DFT code, 2 runs (2 to 5 atoms): 4 to 19 s each on 16 vCPUs (AMD EPYC, Intel Xeon).", "r²SCAN+rVV10 relaxation of a slab in our DFT code, 5 runs (80 to 180 atoms): 24 to 667 s each on 16 vCPUs (Intel Xeon).", "r²SCAN+rVV10 single point of a slab in our DFT code, 5 runs (80 to 180 atoms): 51 to 449 s each on 16 vCPUs (Intel Xeon)."]}